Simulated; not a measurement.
{"subject": "Segregation of H to the Σ13 (320)[001] symmetric tilt boundary of Cu (fcc)", "series": ["Guests at the Σ13 (320)[001] symmetric tilt boundary of Cu (fcc), in which the guest changes", "H at the grain boundaries of Cu (fcc), in which the boundary changes", "H at the Σ13 (320)[001] symmetric tilt boundary of fcc metals, in which the host changes"], "method": "Plane-wave PAW r²SCAN, at a cutoff of 510 eV, with no spin–orbit coupling, zero-point energy or entropy. The periodic cell has 150 sites and one guest for every 0.69 nm² of the boundary, 8.4 Å from its images. Its size is fixed, and its second boundary, whose atoms are held, is 12.6 Å away. The learned potential PET-MAD proposed forms at the boundary from 58 starts. r²SCAN relaxed 7 of those forms, mostly the likeliest to be lowest. The perfect crystal, in a cell of 108 sites, was searched likewise. The starts had the guest both on sites and in holes, and an atom that it replaces goes to the perfect crystal. A guest beside a vacancy wasn't tried, and a large one may lie lower there. Relaxations ran to 0.015 eV/Å, looser than the program's default, on 6 k-points with a Gaussian smearing of 0.25 eV. Each energy is a single point on 35 k-points, at a smearing of 0.15 eV, with a search for lower electronic states, extrapolated to no smearing. In those the program solves a few k-points and interpolates to the rest, which isn't its default, and the search's trials take a coarser mesh. The other cells' meshes are about as dense. The other methods are such single points on r²SCAN's lowest structures, scaled to their own volume of Cu: PBEsol (480 eV, lengths × 0.9964) and RPBE (480 eV, lengths × 1.0269). Neighbours are an element's atoms up to 1.25 times as far as its nearest. A segregation energy is a form's energy less that of the guest's lowest form in the perfect crystal, so a negative one means that the boundary binds it. Whether the guest would dissolve or precipitate isn't tested.", "known_errors": "In our tests on 14 cases in metals, twice the area moved the lowest segregation energy by 0.04 eV on average (6% of the mean size, and at most 0.20 eV), and the change in the work of separation by 0.05 eV on average (5% of the mean size, and at most 0.39 eV). Harder searches on other potentials found a form over 0.05 eV lower, in the bulk or at the boundary, in none of 40 random cases, and on the faces in 1 of 40.", "lab_check": "This sort missed its lab check, of segregation energies in metals. Differences between guests' enthalpies in one metal were off by 0.43 eV, or 139% of their measured size. The median of three of our higher-energy boundaries stood for a polycrystal. Ours is the lowest site's energy at 0 K, while a measurement is made hot, and averages over many sites.", "clean_boundary": {"method": "r²SCAN", "crystal": "fcc", "sigma": 13, "disorientation_deg": 22.62, "energy_J_m2": 0.842, "excess_volume_A": 0.23, "work_of_separation_J_m2": 3.01, "roomiest_hole_radius_A": 1.97, "roomiest_hole_radius_in_the_bulk_A": 1.79, "repeat_in_coincidence_cells": 1, "found_by": "A search of 3,648 trials on interatomic potentials, ranked by the learned PET-MAD, varied the grains' slide, the boundary's number of atoms and its repeat, at the crystal's composition. r²SCAN relaxed the lowest candidates, and this is the lowest of those that ended soundly, or the simplest that ties with it. Another form lies within 3% of its energy."}, "in_the_perfect_crystal": [{"form": "interstitial", "r²SCAN": {"nearest_site_of_the_clean_cell_A": 1.79, "guest_to_neighbours_A": {"Cu": [1.83, 1.83, 1.83, 1.83, 1.83, 1.83]}, "guest_Voronoi_volume_A3": 6.1, "largest_move_of_the_host_A": 0.04, "guest_Bader_charge_e": -0.28}}, {"form": "interstitial", "r²SCAN": {"nearest_site_of_the_clean_cell_A": 1.55, "guest_to_neighbours_A": {"Cu": [1.64, 1.64, 1.64, 1.64]}, "guest_Voronoi_volume_A3": 7.0, "largest_move_of_the_host_A": 0.09, "guest_Bader_charge_e": -0.3, "above_the_lowest_eV": 0.21}}], "at_the_boundary": [{"form": "interstitial, on the plane", "such_places_per_nm2": 4.34, "r²SCAN": {"nearest_site_of_the_clean_cell_A": 1.79, "guest_to_neighbours_A": {"Cu": [1.85, 1.85, 1.85, 1.86, 2.08, 2.09]}, "guest_Voronoi_volume_A3": 7.5, "largest_move_of_the_host_A": 0.06, "guest_Bader_charge_e": -0.29, "segregation_energy_eV": -0.26}}, {"form": "interstitial, on the plane", "such_places_per_nm2": 8.68, "r²SCAN": {"nearest_site_of_the_clean_cell_A": 1.64, "guest_to_neighbours_A": {"Cu": [1.7, 1.75, 1.76, 2.06, 2.06]}, "guest_Voronoi_volume_A3": 8.0, "largest_move_of_the_host_A": 0.06, "guest_Bader_charge_e": -0.27, "segregation_energy_eV": -0.22}}, {"form": "interstitial, 1.4 Å from the plane", "such_places_per_nm2": 8.68, "r²SCAN": {"nearest_site_of_the_clean_cell_A": 1.62, "guest_to_neighbours_A": {"Cu": [1.74, 1.75, 1.83, 1.84, 1.86]}, "guest_Voronoi_volume_A3": 6.8, "largest_move_of_the_host_A": 0.13, "guest_Bader_charge_e": -0.29, "segregation_energy_eV": -0.13}}, {"form": "interstitial, 1.0 Å from the plane", "such_places_per_nm2": 8.68, "r²SCAN": {"nearest_site_of_the_clean_cell_A": 1.66, "guest_to_neighbours_A": {"Cu": [1.73, 1.77, 1.8, 1.8, 1.8]}, "guest_Voronoi_volume_A3": 7.3, "largest_move_of_the_host_A": 0.11, "guest_Bader_charge_e": -0.26, "segregation_energy_eV": -0.09}}, {"form": "interstitial, 1.2 Å from the plane", "such_places_per_nm2": 17.35, "r²SCAN": {"nearest_site_of_the_clean_cell_A": 1.49, "guest_to_neighbours_A": {"Cu": [1.67, 1.68, 1.68, 1.74]}, "guest_Voronoi_volume_A3": 7.6, "largest_move_of_the_host_A": 0.19, "guest_Bader_charge_e": -0.31, "segregation_energy_eV": -0.08}}, {"form": "in place of Cu, 0.7 Å from the plane (the tightest site)", "such_places_per_nm2": 8.68, "r²SCAN": {"site_without_the_guest": {"neighbours": "10 Cu at a mean 2.46 Å", "Voronoi_volume_A3": 11.3}, "guest_off_that_site_A": 1.21, "guest_to_neighbours_A": {"Cu": [1.71, 1.74, 1.8, 1.8]}, "guest_Voronoi_volume_A3": 8.6, "largest_move_of_the_host_A": 0.45, "guest_Bader_charge_e": -0.3, "segregation_energy_eV": -0.05}}], "lowest_form": {"segregation_energy_eV": {"r²SCAN": -0.26, "PBEsol": -0.25, "RPBE": -0.19}, "agreement": "The methods agree on the sign. In r²SCAN, PBEsol and RPBE the boundary binds the guest. They span 0.07 eV, or 27% of the largest."}, "cohesion": {"method": "The cell is parted at the weakest cut that was found for the clean boundary (others may be as weak) by 13 Å of vacuum, with a dipole correction, and relaxed. The change in the work of separation is the guest's energy on the faces less that in its lowest form at the boundary (Rice and Wang's measure), so a positive one strengthens it and a negative one embrittles it. This is ideal brittle parting, with no plasticity, and it matters only as far as the guest gathers there. r²SCAN relaxed 6 of the potential's forms on the faces.", "lab_check": "This sort passed its lab check, of the sign of a guest's effect on cohesion in metals. Most of those measurements are loose, and the size of the change is unchecked.", "with_the_guest_in_its_lowest_form_on_or_just_under_either_face": {"form": "added, 0.4 Å beyond the outermost plane of a face", "r²SCAN": {"guest_to_neighbours_A": {"Cu": [1.71, 1.82, 1.82]}, "largest_move_of_the_host_A": 0.07, "guest_Bader_charge_e": -0.32, "change_in_work_function_eV": 0.02, "segregation_energy_eV": -0.72}, "change_in_work_of_separation_eV_per_guest": {"r²SCAN": -0.46, "PBEsol": -0.39, "RPBE": -0.4}, "at_this_coverage": {"r²SCAN": {"J_m2": -0.11, "percent_of_the_clean_work": -3.5}}, "agreement": "The methods agree on the sign. In r²SCAN, PBEsol and RPBE it lowers the work of separation of the boundary. They span 0.07 eV, or 15% of the largest."}, "with_the_guest_left_where_that_cut_finds_it": {"form": "added, 0.5 Å beyond the outermost plane of a face", "r²SCAN": {"guest_to_neighbours_A": {"Cu": [1.62, 1.64]}, "largest_move_of_the_host_A": 0.09, "guest_Bader_charge_e": -0.29, "change_in_work_function_eV": 0.08, "segregation_energy_eV": -0.61}, "change_in_work_of_separation_eV_per_guest": {"r²SCAN": -0.35, "PBEsol": -0.24, "RPBE": -0.32}, "at_this_coverage": {"r²SCAN": {"J_m2": -0.08, "percent_of_the_clean_work": -2.7}}, "agreement": "The methods agree on the sign. In r²SCAN, PBEsol and RPBE it lowers the work of this parting, which isn't the easiest. They span 0.11 eV, or 31% of the largest."}}, "structure": {"about": "The lowest form at the boundary, relaxed in r²SCAN, in Å, from the guest outwards. The boundary is normal to z.", "cell": [[5.363, 6.446, 0.0], [-5.363, 6.446, 0.0], [0.0, 0.0, 25.242]], "atoms": "H 0.00 0.00 0.00; Cu 1.84 -0.18 0.01; Cu 0.00 1.34 -1.28; Cu -1.84 -0.18 0.01; Cu 0.00 1.33 1.29; Cu 0.00 -1.10 -1.76; Cu 0.00 -1.10 1.78; Cu 1.80 2.53 0.01; Cu -1.80 2.53 0.01; Cu 1.80 0.33 -2.74; Cu -1.80 0.33 -2.74; Cu 1.80 0.33 2.75; Cu -1.80 0.33 2.75; Cu 1.79 -2.60 -1.13; Cu -1.79 -2.60 -1.13; Cu 1.79 -2.60 1.14; Cu -1.79 -2.60 1.14; Cu 0.00 -3.94 0.01; Cu 0.00 3.85 -1.13; Cu 0.00 3.85 1.14; Cu 3.57 1.33 -1.27; Cu -3.58 1.33 -1.27; Cu 3.57 1.32 1.28; Cu -3.58 1.33 1.28; Cu 3.57 -1.10 -1.73; Cu -3.58 -1.10 -1.73; Cu -3.57 -1.10 1.75; Cu 3.58 -1.10 1.75; Cu 1.79 2.82 -2.45; Cu -1.79 2.82 -2.45; Cu 1.79 2.82 2.46; Cu -1.79 2.82 2.46; Cu 0.00 1.82 -3.81; Cu 0.00 1.82 3.83; Cu 0.00 -0.62 -4.28; Cu 0.00 -0.63 4.30; Cu 0.00 -3.62 -2.45; Cu 0.00 -3.62 2.46; Cu 1.79 -2.09 -3.44; Cu -1.79 -2.09 -3.44; Cu 1.79 -2.10 3.45; Cu -1.79 -2.10 3.45; Cu 3.58 1.83 -3.82; Cu -3.58 1.83 -3.82; Cu 0.00 4.35 -3.43; Cu 3.58 1.82 3.83; Cu -3.58 1.82 3.83; Cu 0.00 4.35 3.45; Cu 3.58 -0.63 -4.29; Cu -3.58 -0.63 -4.29; Cu 1.79 0.84 -5.26; Cu -1.79 0.84 -5.26; Cu 3.58 -0.63 4.30; Cu -3.58 -0.63 4.30; Cu 1.79 0.84 5.27; Cu -1.79 0.84 5.28; Cu 0.00 -3.11 -4.88; Cu 0.00 -3.11 4.90; Cu 1.79 3.34 -4.88; Cu -1.79 3.34 -4.88; Cu -1.79 3.34 4.89; Cu 1.79 3.34 4.89; Cu 0.00 6.27 0.01; Cu 1.79 -1.61 -5.86; Cu -1.79 -1.61 -5.86; Cu 1.79 -1.61 5.87; Cu -1.79 -1.61 5.87; Cu 0.00 -6.12 -2.72; Cu 0.00 -6.12 2.73; Cu 0.00 2.34 -6.31; Cu 0.00 2.34 6.32; Cu 0.00 -0.14 -6.76; Cu 0.00 -0.14 6.77; Cu 0.00 4.83 -5.86; Cu 0.00 4.83 5.87; Cu 3.58 -0.14 -6.76; Cu -3.58 -0.14 -6.76; Cu 3.58 -0.14 6.77; Cu -3.58 -0.14 6.77; Cu 0.00 -5.60 -5.26; Cu 0.00 -5.60 5.27; Cu 1.79 -4.10 -6.31; Cu -1.79 -4.10 -6.31; Cu 1.79 -4.10 6.32; Cu -1.79 -4.10 6.32; Cu 0.00 -2.60 -7.36; Cu 0.00 -2.60 7.37; Cu 1.79 1.35 -7.74; Cu -1.79 1.35 -7.74; Cu 1.79 1.35 7.75; Cu -1.79 1.35 7.75; Cu -1.79 3.85 -7.36; Cu 1.79 3.85 -7.36; Cu 1.79 3.84 7.37; Cu -1.79 3.85 7.37; Cu 1.79 -1.13 -8.33; Cu -1.79 -1.13 -8.33; Cu -1.79 -1.13 8.35; Cu 1.79 -1.13 8.35; Cu 0.00 0.34 -9.18; Cu 0.00 0.34 9.19; Cu 0.00 2.86 -8.80; Cu 0.00 -5.10 -7.73; Cu 0.00 2.86 8.81; Cu 0.00 -5.10 7.75; Cu 1.79 -3.58 -8.80; Cu -1.79 -3.58 -8.80; Cu -1.79 -3.58 8.81; Cu 1.79 -3.58 8.81; Cu 3.58 0.34 -9.18; Cu -3.58 0.34 -9.18; Cu 3.58 0.34 9.19; Cu -3.58 0.34 9.19; Cu 0.00 5.31 -8.34; Cu 0.00 5.31 8.35; Cu 0.00 -2.09 -9.90; Cu 0.00 -2.09 9.91; Cu 1.79 1.86 -10.17; Cu -1.79 1.86 -10.17; Cu 1.79 1.86 10.18; Cu -1.79 1.86 10.18; Cu 3.58 -2.09 -9.90; Cu -3.58 -2.09 -9.90; Cu 3.58 -2.09 9.91; Cu -3.58 -2.09 9.91; Cu 1.79 -0.66 -10.88; Cu -1.79 -0.66 -10.88; Cu 1.79 -0.66 10.89; Cu -1.79 -0.66 10.89; Cu 0.00 -4.59 -10.17; Cu 0.00 -4.59 10.18; Cu 0.00 0.84 -11.48; Cu 0.00 0.84 11.49; Cu 0.00 3.36 -11.35; Cu 0.00 3.36 11.35; Cu -1.79 -3.08 -11.35; Cu 1.79 -3.08 -11.35; Cu -1.79 -3.08 11.35; Cu 1.79 -3.08 11.35; Cu 3.58 0.84 -11.48; Cu -3.58 0.84 -11.48; Cu 3.58 0.84 11.49; Cu -3.58 0.84 11.49; Cu 0.00 5.79 -10.88; Cu 0.00 5.79 10.89; Cu 0.00 -1.59 -12.62; Cu 1.79 2.18 -12.62; Cu -1.79 2.18 -12.62; Cu 3.58 -1.59 -12.62; Cu -3.58 -1.59 -12.62; Cu 0.00 -4.27 -12.62"}, "run_times": ["relaxations with the learned potential PET-MAD, which propose the guest's sites, 4 runs (108 to 150 atoms): 102 to 182 s each on 16 vCPUs (AMD EPYC, Intel Xeon).", "r²SCAN relaxation, 4 runs (108 to 109 atoms): 88 to 108 s each on 8 vCPUs (AMD EPYC).", "r²SCAN single point, with a search for lower electronic states, in the DFT code, 2 runs (108 to 150 atoms): 36 to 70 s each on one H200.", "r²SCAN single point, with a search for lower electronic states, in the DFT code, 9 runs (109 to 151 atoms): 390 to 1,422 s each on 16 vCPUs (AMD EPYC, Intel Xeon).", "PBEsol stresses of the perfect crystal, for its lattice, in the DFT code (1 atoms): 4 s on 16 vCPUs (AMD EPYC).", "PBEsol single point, with a search for lower electronic states, in the DFT code, 2 runs (108 to 109 atoms): 22 s each on one H200.", "RPBE stresses of the perfect crystal, for its lattice, in the DFT code (1 atoms): 5 s on 16 vCPUs (AMD EPYC).", "RPBE single point, with a search for lower electronic states, in the DFT code (109 atoms): 28 s on one H200.", "RPBE single point, with a search for lower electronic states, in the DFT code (108 atoms): 30 s on one H100.", "r²SCAN relaxation, 16 runs (149 to 151 atoms): 175 to 760 s each on 16 vCPUs (AMD EPYC, AMD EPYC 9755, AMD EPYC 9R45, Intel Xeon).", "PBEsol single point, with a search for lower electronic states, in the DFT code, 5 runs (150 to 151 atoms): 661 to 1,926 s each on 16 vCPUs (Intel Xeon).", "RPBE single point, with a search for lower electronic states, in the DFT code, 5 runs (150 to 151 atoms): 588 to 1,715 s each on 16 vCPUs (AMD EPYC, Intel Xeon).", "r²SCAN relaxation (150 atoms): 16 s on one H200.", "r²SCAN relaxation (150 atoms): 15 s on one H100.", "r²SCAN single point, with a search for lower electronic states, in the DFT code, 3 runs (150 to 151 atoms): 69 to 76 s each on one H100."]}